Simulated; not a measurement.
{"formula": "Hf4Ni2Al5", "space_group": "P2/m", "property": "orbital make-up of the electronic states", "method": {"name": "r²SCAN, with Löwdin's projections of the states", "program": "our DFT code", "known_error": "In our tests on 61 crystals, our DFT code and VASP agreed within 0.05 eV on a centre and 1 point on a share nine times in ten, but another choice of orbitals often changes a share by 10 to 60% of itself, and typically moves a centre by 0.1 eV, or by 0.3 for an early metal's d and 0.7 for a metal's p."}, "notes": ["Our DFT code projects the states on free atoms' orbitals, made orthogonal by Löwdin's method, and our own script averages over energy, so counts and shares are approximate.", "A shell's centre is the mean energy of the middle 80% of its filled states, over all its element's atoms, and its marks are the means around their 10% and 90% points. Its count includes its share of the bonds, so a formally empty shell has one too.", "Energies are from the Fermi level, and states are counted down to −12 eV, or −17 for Hf 5d and Al 3p. A shell may have gaps between its marks, so its centre is a mean and needn't be a level. Weight in a distant band can pull a mark far out, and the centre too.", "Densities of states are of both spins, and are converged to about 5%, except beside narrow peaks and in dips. Those at the Fermi level are averaged over about 0.1 eV, so beside a steep edge they take in its tail.", "The rest of the states lies in shells that aren't named, such as most elements' outer s, or in no orbital, as between the atoms. Most metals' empty p shells aren't projected on, so their neighbours' counts and shares take in part of that weight.", "These states are calculated without spin–orbit coupling, which would split Hf 5d."], "values": {"filled_shells": {"Hf 5d": {"electrons_per_atom": 3.2, "centre_eV": -2.47, "lower_mark_eV": -5.3, "upper_mark_eV": -0.5}, "Ni 3d": {"electrons_per_atom": 8.8, "centre_eV": -2.69, "lower_mark_eV": -3.8, "upper_mark_eV": -1.4}, "Al 3p": {"electrons_per_atom": 2.3, "centre_eV": -3.03, "lower_mark_eV": -6.8, "upper_mark_eV": -0.7}}, "states_at_the_fermi_level_per_eV_per_atom": 0.4, "mean_states_per_eV_per_atom_in_ranges_from_the_fermi_level": {"−1.5 to 0 eV": 0.6, "−0.3 to 0 eV": 0.44, "0 to 0.3 eV": 0.46, "0 to 1.5 eV": 0.48}, "shares_at_the_fermi_level_percent": {"Hf 5d": 51, "Al 3p": 23, "Ni 3d": 16, "the rest": 9}, "states_at_the_fermi_level_per_eV_per_atom_of_its_element": {"Hf 5d": 0.57, "Ni 3d": 0.35, "Al 3p": 0.2}}, "structure": {"cell": {"a": 6.92, "b": 3.201, "c": 8.6, "beta": 93.97}, "sites": [["Hf", "2m", 0.2715, 0, 0.5596], ["Hf", "2m", 0.3229, 0, 0.1371], ["Ni", "2n", 0.4268, 0.5, 0.3632], ["Al", "1b", 0, 0.5, 0], ["Al", "2n", 0.0475, 0.5, 0.3197], ["Al", "2n", 0.3267, 0.5, 0.8487]], "relaxed_in": "r²SCAN", "starting_structure": "a guess, made by putting other elements into a structure that a learned potential had relaxed, and scaling its cell"}, "ground_state": {"method": "r²SCAN", "program": "our DFT code", "energy_above_hull_meV_per_atom": 136, "magnetic_order": "none"}, "notes_on_the_results": {"notes": ["Within 1.5 eV of the Fermi level the density of states, per eV and atom and averaged over about 0.1 eV, is highest (0.72) at the lower end of that range. Within 1.5 eV of the Fermi level it is lowest (0.36) at +1.10 eV."]}, "run_times": {"this_property": ["Our DFT code, r²SCAN single point with density of states (11 atoms, 220 k-points, 1,600-point k-mesh for the density of states): 42 s on 16 vCPUs (AMD EPYC)."]}}